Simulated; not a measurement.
{"formula": "CaBi4Ti4O15", "space_group": "Cmc2_1", "property": "effective masses", "method": {"name": "r²SCAN without spin–orbit coupling or phonons, as the bare bands' conductivity masses, averaged over each edge's carriers at 300 K", "program": "The DFT code and BoltzTraP2 26.3.1"}, "notes": ["A carrier's mass is the harmonic mean over directions.", "The distance to the next band is the least at one k-point, among the states within 0.1 eV of the edge.", "Spin–orbit coupling on its heavy atoms can change the masses markedly.", "Values are capped at 50 mₑ. A heavier mass is only rough, and the interpolation's noise can make it far too light.", "Coordinates of k are in the reciprocal axes of the conventional cell.", "The remaining notes are on the crystal's structure and ground state.", "With spin–orbit coupling a gap in r²SCAN is usually too narrow, so it needn't be nearer the real one than the gap without."], "caution": "Some of these results are doubtful; see the notes after them.", "values": {"electron_mass_mₑ": 1.4, "electron_masses_by_direction_mₑ": {"along c": 0.9, "along b": 1.0, "along a": "over 50"}, "electron_density_of_states_mass_mₑ": 2.4, "effective_density_of_conduction_states_at_300_K_per_cm3": 9.2e+19, "conduction_bottom_at": "Γ", "distance_to_the_next_conduction_band_eV": 0.0, "hole_mass_mₑ": 7.5, "hole_masses_by_direction_mₑ": {"along b": 4.2, "along c": 6.4, "along a": "over 50"}, "hole_density_of_states_mass_mₑ": 12, "effective_density_of_valence_states_at_300_K_per_cm3": 1e+21, "valence_top_at": "near k = (0.83, 0.23, 0.03)", "distance_to_the_next_valence_band_eV": 0.0}, "structure": {"cell": {"a": 40.844, "b": 5.415, "c": 5.464}, "sites": [["Ca", "4a", 0, 0.2398, -0.0003], ["Bi", "8b", 0.1012, 0.2452, 0.0219], ["Bi", "8b", 0.2188, 0.2723, 0.0447], ["Ti", "8b", 0.046, 0.2549, 0.4756], ["Ti", "8b", 0.1511, 0.2508, 0.4742], ["O", "4a", 0, 0.3292, 0.4262], ["O", "8b", 0.0385, 0.0395, 0.7285], ["O", "8b", 0.0528, 0.4534, 0.1484], ["O", "8b", 0.0934, 0.1864, 0.4277], ["O", "8b", 0.1369, 0.4862, 0.7195], ["O", "8b", 0.1467, 0.0318, 0.1765], ["O", "8b", 0.1936, 0.3063, 0.4648], ["O", "8b", 0.2501, 0.4895, 0.7676]], "relaxed_in": "r²SCAN", "starting_structure": "a guess, made by putting other elements into another crystal's structure, and relaxing or resizing it with learned potentials"}, "ground_state": {"method": "r²SCAN", "program": "dft", "energy_above_hull_meV_per_atom": 0, "magnetic_order": "none"}, "notes_on_the_results": {"notes": ["Electrons, whose edge lies at Γ: 0.90 mₑ along c, 1.04 along b and 3400 along a, with a harmonic mean of 1.45. Their density-of-states mass, with all bands and valleys, is 2.38 mₑ. Two bands meet at the edge, to within 5 meV.", "Holes, whose edge lies at a point near k = (0.83, 0.23, 0.03): 4.15 mₑ along b, 6.44 along c and 370 along a, with a harmonic mean of 7.52. Their density-of-states mass, with all bands and valleys, is 11.7 mₑ. At the edge's own wavevector, the next band lies 0.06 eV lower. Among the states within 0.1 eV of the edge, that vertical distance falls to zero.", "HSE06 puts the valence top at zone-boundary point k = (0.5, 0.5, 0.5), so the holes' masses may differ from these.", "With spin–orbit coupling the conduction bottom is at a point near k = (0.96, 0.04, 0), so the electrons' masses may differ from these.", "A check of the slopes at some points suggests that the interpolation makes the holes about 10% too heavy.", "The remaining notes are on the crystal's structure and ground state.", "The ground state's band edges weren't searched for again with spin–orbit coupling, so its gap with that may be too wide.", "Without spin–orbit coupling, a wide gap in r²SCAN of an oxide of Bi is typically within about 10% of the measured edge of absorption."], "on_the_method": {"known_error": "We have no test on bands as narrow as its holes', whose masses depend strongly on the functional, and whose real carriers often hop as small polarons."}}, "run_times": {"this_property": ["r²SCAN single point with band energies, 6 runs (48 atoms, 25 k-points): from 13 s (bands at 1 k-point) to 5.7 min (bands at 166 k-points) on 16 vCPUs, summing to 17 min.", "BoltzTraP2, band interpolation and Boltzmann transport (48 atoms, 12 bands, 381 irreducible k-points): 5 s on 4 vCPUs (AMD EPYC).", "Together these used 4.4 vCPU-hours."]}}